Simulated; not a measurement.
{"formula": "BaAgF5", "space_group": "P-1", "property": "phonon spectrum", "method": {"name": "harmonic phonons by finite displacements in r²SCAN", "program": "Our DFT code for the forces and phonopy 4.13 for the interpolation, with our own scripts for the force constants and sums", "known_error": "In our tests of r²SCAN, 11 of 136 crystals with a measured structure had an imaginary mode, and in 7 crystals whose lowest mode was at 20i to 73i cm⁻¹, VASP's lay within 9 cm⁻¹ of it."}, "notes": ["The LO–TO splitting is from Born charges and ε∞ found by perturbation theory in our DFT code with r²SCAN.", "The optical frequencies at Γ are without the shift of the longitudinal modes.", "The zone's boundary is listed only where a wave doubles the cell.", "The dispersion's lines are in the reciprocal axes of the conventional cell, and run from Γ up to the wave that doubles the primitive cell. A point with * is interpolated, which is least sure for the lowest branches, and can make a real mode imaginary. At ζ = 0 the longitudinal modes have their shift for that direction. On a superlattice under 10 Å across, a low mode with * can be off by half or more, as one was in our test of HfVGe. Here the interpolation may well make the lowest modes too soft.", "Wavevectors q are in the reciprocal axes of the conventional cell.", "The remaining notes are on the crystal's structure and ground state.", "In our tests on oxides and fluorides of Cu or Ag that is beyond divalent, the gap in r²SCAN was typically 45 to 65% narrower than HSE06's, which may itself be too wide."], "caution": "Some of these results are doubtful; see the notes after them.", "structure": {"cell": {"a": 4.646, "b": 6.231, "c": 7.628, "alpha": 89.76, "beta": 104.97, "gamma": 91.71}, "sites": [["Ag", "2i", -0.0047, 0.295, 0.1582], ["Ba", "2i", 0.3233, 0.2053, 0.6689], ["F", "2i", 0.2034, 0.9856, 0.3686], ["F", "2i", 0.2179, 0.4937, 0.3455], ["F", "2i", 0.2525, 0.8906, 0.0208], ["F", "2i", 0.2475, 0.3624, -0.0024], ["F", "2i", 0.2719, 0.7484, 0.6883]], "relaxed_in": "r²SCAN", "starting_structure": "a guess, made by putting other elements into another crystal's structure, and relaxing or resizing it with learned potentials"}, "values": {"has_imaginary_modes": null, "highest_frequency_cm-1": 616, "optical_frequencies_at_gamma_cm-1": [28, 42, 61, 81, 83, 88, 91, 93, 103, 104, 122, 124, 149, 161, 180, 195, 199, 207, 207, 215, 219, 226, 240, 240, 245, 247, 255, 255, 271, 279, 284, 442, 447, 501, 506, 566, 572, 579, 590], "highest_longitudinal_frequency_at_gamma_cm-1": 616, "frequencies_at_zone_boundary_cm-1": {"q = (1/2, 1/2, 0)": [17, 40, 49, 61, 66, 74, 75, 75, 85, 91, 101, 101, 122, 127, 130, 131, 153, 164, 195, 198, 202, 205, 211, 220, 225, 234, 241, 249, 253, 257, 266, 270, 302, 311, 443, 454, 501, 509, 570, 574, 585, 588], "q = (0, 0, 1/2)": [23, 25, 36, 46, 51, 62, 73, 76, 85, 91, 103, 104, 114, 122, 125, 142, 167, 175, 204, 204, 206, 209, 215, 225, 229, 238, 241, 247, 252, 255, 261, 271, 277, 299, 441, 450, 502, 507, 565, 574, 588, 614], "q = (1/2, 1/2, 1/2)": [25, 35, 53, 63, 67, 76, 85, 86, 87, 90, 97, 102, 121, 124, 125, 130, 154, 165, 192, 195, 197, 203, 209, 220, 231, 239, 243, 246, 250, 258, 261, 272, 306, 307, 443, 458, 504, 509, 567, 576, 578, 591], "q = (1/2, 0, 0)": [35, 44, 54, 62, 70, 70, 72, 79, 82, 95, 100, 105, 112, 119, 128, 138, 145, 162, 192, 192, 200, 206, 216, 222, 236, 239, 241, 241, 254, 259, 261, 270, 294, 307, 444, 457, 503, 508, 571, 574, 575, 600], "q = (0, 1/2, 0)": [38, 41, 44, 58, 60, 68, 70, 80, 82, 86, 87, 100, 107, 124, 132, 158, 170, 170, 199, 204, 206, 216, 216, 226, 232, 233, 240, 249, 252, 255, 262, 270, 280, 307, 445, 448, 505, 506, 567, 573, 582, 595], "q = (0, 1/2, 1/2)": [42, 43, 48, 60, 60, 64, 71, 73, 86, 88, 91, 102, 112, 124, 136, 153, 167, 175, 194, 202, 210, 210, 220, 224, 232, 236, 248, 254, 255, 255, 259, 273, 278, 280, 443, 453, 502, 506, 565, 575, 579, 604], "q = (1/2, 0, 1/2)": [42, 52, 58, 62, 70, 70, 77, 78, 88, 88, 89, 100, 119, 119, 126, 141, 147, 160, 189, 197, 201, 205, 205, 220, 235, 240, 244, 247, 249, 259, 260, 270, 296, 307, 445, 458, 502, 510, 568, 579, 580, 590]}, "dispersion_cm-1": {"(ζ, 0, 0)": {"ζ = 0": [0, 0, 0, 33, 42, 61, 83, 88, 90, 91, 93, 103, 109, 122, 124, 149, 167, 180, 195, 200, 207, 207, 219, 226, 237, 240, 243, 245, 253, 255, 271, 278, 279, 286, 442, 447, 503, 506, 572, 575, 590, 601], "ζ = 1/4*": [27, 35, 48, 50, 60, 70, 77, 80, 85, 90, 96, 106, 111, 120, 129, 142, 149, 170, 192, 198, 202, 211, 215, 227, 233, 239, 241, 247, 252, 260, 264, 269, 287, 301, 444, 451, 503, 507, 569, 577, 583, 600], "ζ = 1/2": [35, 44, 54, 62, 70, 70, 72, 79, 82, 95, 100, 105, 112, 119, 128, 138, 145, 162, 192, 192, 200, 206, 216, 222, 236, 239, 241, 241, 254, 259, 261, 270, 294, 307, 444, 457, 503, 508, 571, 574, 575, 600]}, "(0, ζ, 0)": {"ζ = 0": [0, 0, 0, 29, 42, 61, 83, 85, 90, 91, 93, 103, 115, 122, 129, 149, 161, 180, 195, 207, 207, 214, 216, 226, 229, 240, 241, 245, 251, 255, 259, 271, 279, 311, 443, 447, 504, 506, 569, 572, 590, 594], "ζ = 1/4*": [20, 26, 39, 45, 47, 65, 75, 78, 87, 91, 96, 98, 113, 122, 130, 155, 164, 176, 196, 204, 208, 215, 217, 227, 229, 237, 241, 248, 250, 256, 260, 271, 279, 309, 444, 447, 505, 506, 568, 573, 586, 595], "ζ = 1/2": [38, 41, 44, 58, 60, 68, 70, 80, 82, 86, 87, 100, 107, 124, 132, 158, 170, 170, 199, 204, 206, 216, 216, 226, 232, 233, 240, 249, 252, 255, 262, 270, 280, 307, 445, 448, 505, 506, 567, 573, 582, 595]}, "(0, 0, ζ)": {"ζ = 0": [0, 0, 0, 28, 42, 61, 82, 83, 91, 93, 98, 103, 109, 122, 129, 149, 165, 180, 195, 205, 207, 209, 217, 226, 231, 240, 243, 245, 248, 255, 257, 271, 279, 305, 444, 447, 502, 506, 568, 572, 590, 612], "ζ = 1/4*": [13, 19, 29, 42, 45, 57, 74, 81, 86, 97, 100, 106, 109, 122, 128, 146, 166, 178, 198, 204, 208, 209, 216, 225, 231, 238, 242, 248, 249, 254, 259, 271, 278, 302, 442, 449, 502, 506, 566, 574, 589, 613], "ζ = 1/2": [23, 25, 36, 46, 51, 62, 73, 76, 85, 91, 103, 104, 114, 122, 125, 142, 167, 175, 204, 204, 206, 209, 215, 225, 229, 238, 241, 247, 252, 255, 261, 271, 277, 299, 441, 450, 502, 507, 565, 574, 588, 614]}}, "density_of_states": {"bin_width_cm-1": 40, "percent_of_modes": [4, 14, 13, 9, 7, 15, 15, 4, 0, 0, 0, 5, 5, 0, 9, 1], "percent_imaginary": "<0.1"}, "mean_frequency_cm-1": null, "zero_point_energy_meV_per_atom": null, "vibrational_entropy_J_per_K_mol_atoms": null, "isochoric_heat_capacity_J_per_K_mol_atoms": null}, "ground_state": {"method": "r²SCAN", "program": "our DFT code", "energy_above_hull_meV_per_atom": 7, "magnetic_order": "none"}, "notes_on_the_results": {"notes": ["The force constants are from frozen waves at 8 distinct wavevectors, on a superlattice that is at least 9 Å across. One more wave was calculated, where the interpolation was imaginary.", "It isn't settled whether any mode is imaginary. The lowest calculated mode is 12i cm⁻¹ at q = (−1/3, 1/2, 1/6). That mode's stiffness is within the calculation's noise of zero. It has 50% of its kinetic energy on F, 39% on Ba and 11% on Ag. F moves furthest.", "The sums over the modes don't count as values, since they need every mode to be real, which is in doubt. With every imaginary mode taken as a real one of the same size, the sums over the zone give a mean frequency of 232 cm⁻¹, a zero-point energy of 43.1 meV per atom, and at 298 K an entropy of 30.8 and a heat capacity of 21.8 J/(K·mol of atoms). The lowest gap in the spectrum runs from 180 to 189 cm⁻¹."]}, "run_times": {"this_property": ["Our DFT code, r²SCAN single point, 212 runs: from 7 s (14 atoms, 128 k-points) to 95 s (84 atoms, 3×3×3 k-mesh) on 16 vCPUs, summing to 90 min.", "Our DFT code, r²SCAN DFPT permittivity and Born charges with their ground state (14 atoms, 112 k-points, further k-points of its own for the field's response): 31 s on 16 vCPUs (AMD EPYC).", "phonopy, phonon spectrum and thermal properties from given force constants (14 atoms): 7 s on 4 vCPUs (AMD EPYC).", "phonopy, phonon density of states from given force constants (14 atoms): 3 s on 4 vCPUs (AMD EPYC).", "phonopy, phonon dispersion from given force constants (14 atoms): 1 s on 4 vCPUs (AMD EPYC).", "Together these used 24 vCPU-hours."]}}